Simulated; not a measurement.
{"material": "F-43m InAs(100) on P4/nmm ThOS(001)", "family": "junctions of semiconductors and insulators", "design": {"substrate": "ThOS", "film": "InAs", "fit": 1}, "method": "One abrupt interface between two stoichiometric slabs in vacuum, at 0 K, with the film strained to the substrate. Indices are on the axes of each space group's standard setting. Each crystal was relaxed beforehand in r²SCAN+rVV10 in VASP. The learned potential PET-MAD ranked its faces and endings, and with D3 chose the arrangement, and but for magnetic metals and some other magnets set the film's thinning and inner displacements and each slab's far face, which DFT holds as they are. r²SCAN+rVV10 in our DFT code (PAW, 480 eV, dipole correction) relaxed up to 6 Å on each side of the interface, and the same atoms of each slab alone, for up to three pairs of endings. The values are those of the pair with the highest work of separation less the cost of its two cuts, which is the potential's less what the bare slabs gain in DFT. Band edges are those of the unstrained bulk crystals in HSE06, plus any spin–orbit shift from r²SCAN in VASP, lined up by the atoms' potentials in each slab's middle, and followed to the interface along any field there.", "check_against_measurements": {"summary": "The valence offsets were compared with published measurements on 103 pairs, whatever face was measured, and the conduction offsets on 40, many of them derived from measured gaps. They were 0.91 and 0.93 eV off (root mean square). Half of the valence offsets were within 0.38 eV, but 19 missed by over 1 eV, and the worst by 3.9 eV. Sorted afterwards, those with a face that is said to be made neutral by a partly filled plane, or with a warning of a field, did no better than predicting no change, and those with a gap of over 6 eV were about 1.2 eV off. The work and the dipole are unchecked. About a fifth of the library was added after this comparison: most of its magnets, ordered alloys and semimetals, every crystal of over 24 atoms, and those with Pr, Nd or a noble gas.", "properties": {"valence offset": {"bar": "missed, with a mean error in a change of 0.92 eV, against a bar of 0.35 and 1.76 for predicting no change", "least_change_taken_as_resolved": "0.95 eV"}, "conduction offset": {"bar": "missed, with a mean error in a change of 0.70 eV, against a bar of 0.35 and 1.42 for predicting no change", "least_change_taken_as_resolved": "0.95 eV"}}}, "known_limit": "Our DFT code often warns that a k-mesh, which is shifted off Γ, lacks the crystal's symmetry. For 107 bulk crystals with that warning, the HSE06 gaps were within 0.1 eV of VASP's. Its effect on the slabs is untested.", "warnings": ["Nothing tests how far the two crystals would react in time, or whether this interface could be grown. Other faces, endings or oxygen contents can give very different values."], "caution": "Some of these results are doubtful; see the notes after them.", "substrate": {"formula": "ThOS", "space_group": "P4/nmm", "lattice_lengths_A": [3.967, 3.967, 6.753], "face": "(001)", "cells_in_the_ending": 1, "outer_planes_before_relaxing": "S, Th at 1.1 Å, O₂ at 2.4 Å", "on_the_relaxed_bare_face": "each element's outermost atom lies at a depth of 0.0 Å for S, 1.2 Å for Th and 2.5 Å for O", "hse06_gap_eV": 1.85, "r2scan_rvv10_gap_without_spin_orbit_coupling_eV": 1.46, "spin_orbit_coupling_included": true, "bare_ionisation_energy_eV": 6.82, "bare_electron_affinity_eV": 4.98}, "film": {"formula": "InAs", "space_group": "F-43m", "lattice_lengths_A": [6.088, 6.088, 6.088], "face": "(100)", "cells_in_the_ending": 2, "outer_planes_before_relaxing": "In, As₂ at 1.5 Å", "on_the_relaxed_bare_face": "each element's outermost atom lies at a depth of 0.0 Å for In and 0.1 Å for As", "note": "The lattice lengths are the unstrained crystal's, and the bare levels the strained film's.", "hse06_gap_eV": 0.29, "r2scan_rvv10_gap_without_spin_orbit_coupling_eV": 0.12, "spin_orbit_coupling_included": true, "bare_ionisation_energy_eV": 4.93, "bare_electron_affinity_eV": 4.64}, "fit": "4 cells of InAs(100) on 5 of ThOS(001), with [01-1] along [120], in 78.7 Å² and 184 atoms; the film is strained by +3.0% and +3.0% in the plane and −3.7% along its normal", "values": {"valence_offset_eV": 1.75, "conduction_offset_eV": 0.2, "work_of_separation_J_per_m2": 0.32, "shortest_distance_across_A": 2.83, "interface_dipole_eV": -0.14, "alignment": "staggered (type II), with the lower conduction edge in ThOS and the higher valence edge in InAs"}, "standard_errors": {"work_of_separation_J_per_m2": 0.07, "valence_offset_eV": 0.21, "conduction_offset_eV": 0.21, "interface_dipole_eV": 0.2, "shortest_distance_across_A": 0.26}, "definitions": {"valence_offset_eV": "The film's valence edge less the substrate's.", "conduction_offset_eV": "The film's conduction edge less the substrate's.", "work_of_separation_J_per_m2": "The energy to part the interface into two relaxed slabs, with the film still strained.", "shortest_distance_across_A": "The shortest distance between an atom of the substrate and one of the film.", "interface_dipole_eV": "How far joining raises the film's levels against the substrate's, from where a common vacuum level puts them.", "standard_errors": "Rough allowances for tied endings, a field in a slab, charge in r²SCAN's bands or a semimetal's gap on the k-mesh. They aren't statistical, and leave out the method's own error."}, "search": ["the learned potential PET-MAD, with D3's dispersion, relaxed 32 placings of 2 pairs of endings, and has a work of separation of 0.35 J/m² for this one", "ThOS ends, before relaxing and in one cell of its face, in S, Th at 1.1 Å, O₂ at 2.4 Å", "InAs(100) is made neutral by a partly filled outer plane, and ends, before relaxing and in 2 cells of its face, in In, As₂ at 1.5 Å"], "other_endings": ["in the same DFT with InAs ending in As, In₂ at 1.5 Å, which ranks 0.01 J/m² behind: valence offset +1.60 eV, conduction offset +0.04 eV, dipole −0.22 eV and work of separation 0.46 J/m², with a bare ionisation energy of 5.00 eV for InAs and As–S nearest across (its joined cell's furthest atom, of As, moved 0.65 Å; less sure, for a field in a slab and a rearranged bare slab)", "another pair of endings ties with the first, in this ranking or in the potential's alone, so its values could have come first"], "bonding": "shortest distance across 2.83 Å (In–S, the film's atom first); contacts within 1.17 times their covalent radii and 0.7 Å of both atoms' shortest: In–S 2.5 per nm² at 2.83–2.85 Å", "structure": {"cell_A": [[3.967, 7.934, 0.0], [-7.934, 3.967, 0.0], [0.0, 0.0, 64.0]], "symbols": "S Th O O Th S S Th O O Th S S Th O O Th S S Th O O Th S S Th O O Th S S Th O O Th S S Th O O Th S S Th O O Th S S Th O O Th S S Th O O Th S S Th O O Th S S Th O O Th S S Th O O Th S S Th O O Th S S Th O O Th S S Th O O Th S S Th O O Th S S Th O O Th S S Th O O Th S S Th O O Th S In As As In In As As In In As As In In As As In In As As In In As As In In As As In In As As In In As As In In As As In In As As In In As As In In As As In In As As In In As As In In As As In", "substrate_atoms": 120, "positions_from_the_learned_potential_A": [[-1.99, 3.97, 7.53], [-3.97, 5.95, 8.66], [-3.96, 3.97, 9.99], [-1.98, 5.95, 9.99], [-1.98, 3.97, 11.33], [-3.97, 5.95, 12.42], [-1.98, 3.97, 14.3], [-3.97, 5.95, 15.38], [-3.97, 3.97, 16.74], [-1.98, 5.95, 16.74], [-1.98, 3.97, 18.09], [-3.97, 5.95, 19.17], [-1.98, 3.97, 21.05], [-3.97, 5.95, 22.14], [-3.97, 3.97, 23.49], [-1.98, 5.95, 23.49], [-1.98, 3.97, 24.84], [-3.97, 5.95, 25.93], [-1.98, 3.97, 27.8], [-3.97, 5.93, 28.86], [-3.95, 3.94, 30.25], [-1.96, 5.94, 30.19], [-1.97, 4.02, 31.59], [-3.92, 6.0, 32.6], [-1.99, 7.94, 7.53], [-3.97, 9.92, 8.66], [-3.96, 7.93, 9.99], [-1.98, 9.92, 9.99], [-1.98, 7.94, 11.33], [-3.97, 9.92, 12.42], [-1.98, 7.93, 14.3], [-3.97, 9.92, 15.38], [-3.97, 7.93, 16.74], [-1.98, 9.92, 16.74], [-1.98, 7.93, 18.09], [-3.97, 9.92, 19.17], [-1.98, 7.93, 21.05], [-3.97, 9.92, 22.14], [-3.97, 7.93, 23.49], [-1.98, 9.92, 23.49], [-1.98, 7.93, 24.84], [-3.97, 9.92, 25.93], [-1.98, 7.93, 27.8], [-3.96, 9.94, 28.86], [-3.96, 7.93, 30.16], [-1.97, 9.93, 30.22], [-2.01, 7.92, 31.49], [-4.02, 9.88, 32.6], [-5.96, 3.97, 7.53], [-0.0, 1.98, 8.66], [-7.93, 3.97, 9.99], [-5.95, 5.95, 9.99], [-5.95, 3.97, 11.33], [0.0, 1.98, 12.42], [-5.95, 3.97, 14.3], [0.0, 1.98, 15.38], [0.0, 0.0, 16.74], [-5.95, 5.95, 16.74], [-5.95, 3.97, 18.09], [0.0, 1.98, 19.17], [-5.95, 3.97, 21.05], [0.0, 1.98, 22.14], [0.0, 0.0, 23.49], [-5.95, 5.95, 23.49], [-5.95, 3.97, 24.84], [0.0, 1.98, 25.93], [-5.95, 3.97, 27.8], [-0.02, 1.98, 28.88], [-0.01, 0.02, 30.24], [-5.96, 5.94, 30.21], [-5.95, 3.97, 31.54], [0.09, 1.96, 32.77], [1.98, 3.97, 7.53], [-0.0, 5.95, 8.66], [0.0, 3.97, 9.99], [1.99, 5.95, 9.99], [1.98, 3.97, 11.33], [0.0, 5.95, 12.42], [1.98, 3.97, 14.3], [0.0, 5.95, 15.38], [0.0, 3.97, 16.74], [1.98, 5.95, 16.74], [1.98, 3.97, 18.09], [0.0, 5.95, 19.17], [1.98, 3.97, 21.05], [0.0, 5.95, 22.14], [0.0, 3.97, 23.49], [1.98, 5.95, 23.49], [1.98, 3.97, 24.84], [0.0, 5.95, 25.93], [1.98, 3.97, 27.8], [-0.0, 5.95, 28.86], [-0.01, 3.95, 30.24], [1.97, 5.96, 30.19], [-5.92, 7.95, 31.48], [-0.01, 5.95, 32.68], [1.98, 7.94, 7.53], [-0.0, 9.92, 8.66], [0.0, 7.93, 9.99], [-1.98, 1.98, 9.99], [1.98, 7.94, 11.33], [-3.97, 1.98, 12.42], [1.98, 7.93, 14.3], [-3.97, 1.98, 15.38], [0.0, 7.93, 16.74], [-1.98, 1.98, 16.74], [1.98, 7.93, 18.09], [-3.97, 1.98, 19.17], [1.98, 7.93, 21.05], [-3.97, 1.98, 22.14], [0.0, 7.93, 23.49], [-1.98, 1.98, 23.49], [1.98, 7.93, 24.84], [-3.97, 1.98, 25.93], [1.98, 7.93, 27.8], [-3.95, 1.98, 28.88], [0.01, 7.95, 30.24], [-1.98, 1.98, 30.32], [1.97, 7.88, 31.59], [-0.09, 9.92, 32.79], [2.99, 6.85, 56.47], [0.14, 1.15, 56.38], [1.87, 4.62, 56.39], [-3.96, 7.84, 54.84], [0.01, 5.85, 54.84], [-0.98, 3.87, 53.36], [-4.94, 5.85, 53.36], [2.99, 6.85, 51.9], [1.01, 2.88, 51.9], [0.01, 0.9, 50.44], [2.0, 4.87, 50.44], [-1.97, 1.89, 48.97], [0.01, 5.86, 48.97], [-0.98, 3.87, 47.51], [-4.94, 5.86, 47.51], [2.99, 6.85, 46.04], [1.01, 2.88, 46.04], [0.01, 0.9, 44.58], [2.0, 4.87, 44.58], [-1.97, 1.89, 43.11], [-5.94, 3.87, 43.11], [-0.98, 3.87, 41.64], [-4.94, 5.86, 41.64], [2.99, 6.85, 40.18], [1.01, 2.88, 40.18], [-0.01, 0.91, 38.76], [1.99, 4.87, 38.71], [-3.95, 7.83, 37.25], [0.03, 5.88, 37.18], [-1.33, 4.05, 35.69], [-4.81, 5.72, 35.78], [0.81, 2.73, 35.27], [-2.96, 4.87, 56.47], [-1.85, 7.1, 56.38], [-4.08, 2.64, 56.39], [-1.98, 1.89, 54.84], [-5.94, 3.87, 54.84], [-2.97, 9.82, 53.36], [1.01, 7.84, 53.36], [-2.96, 4.87, 51.9], [-0.98, 8.83, 51.9], [-1.97, 6.85, 50.44], [-3.95, 2.88, 50.44], [-3.95, 7.84, 48.97], [-5.94, 3.87, 48.97], [-2.96, 9.82, 47.51], [1.01, 7.84, 47.51], [-2.96, 4.87, 46.04], [-0.98, 8.83, 46.04], [-1.97, 6.85, 44.58], [-3.95, 2.88, 44.58], [-3.95, 7.84, 43.11], [0.01, 5.86, 43.11], [-2.96, 9.82, 41.64], [1.01, 7.84, 41.64], [-2.96, 4.87, 40.18], [-0.98, 8.83, 40.18], [-1.95, 6.84, 38.71], [-3.94, 2.88, 38.76], [-1.97, 1.92, 37.25], [-5.95, 3.86, 37.33], [-3.1, 9.91, 35.78], [1.38, 7.72, 35.69], [-0.77, 9.01, 35.26]], "relaxed_positions_A": [[-1.99, 3.97, 7.53], [-3.97, 5.95, 8.66], [-3.96, 3.97, 9.99], [-1.98, 5.95, 9.99], [-1.98, 3.97, 11.33], [-3.97, 5.95, 12.42], [-1.98, 3.97, 14.3], [-3.97, 5.95, 15.38], [-3.97, 3.97, 16.74], [-1.98, 5.95, 16.74], [-1.98, 3.97, 18.09], [-3.97, 5.95, 19.17], [-1.98, 3.97, 21.05], [-3.97, 5.95, 22.14], [-3.97, 3.97, 23.49], [-1.98, 5.95, 23.49], [-1.98, 3.97, 24.84], [-3.97, 5.95, 25.93], [-1.98, 3.97, 27.8], [-3.97, 5.94, 28.88], [-3.96, 3.95, 30.25], [-1.96, 5.94, 30.2], [-1.97, 4.0, 31.63], [-3.91, 6.0, 32.61], [-1.99, 7.94, 7.53], [-3.97, 9.92, 8.66], [-3.96, 7.93, 9.99], [-1.98, 9.92, 9.99], [-1.98, 7.94, 11.33], [-3.97, 9.92, 12.42], [-1.98, 7.93, 14.3], [-3.97, 9.92, 15.38], [-3.97, 7.93, 16.74], [-1.98, 9.92, 16.74], [-1.98, 7.93, 18.09], [-3.97, 9.92, 19.17], [-1.98, 7.93, 21.05], [-3.97, 9.92, 22.14], [-3.97, 7.93, 23.49], [-1.98, 9.92, 23.49], [-1.98, 7.93, 24.84], [-3.97, 9.92, 25.93], [-1.98, 7.93, 27.8], [-3.97, 9.93, 28.88], [-3.97, 7.94, 30.17], [-1.97, 9.93, 30.22], [-2.0, 7.92, 31.52], [-4.03, 9.88, 32.6], [-5.96, 3.97, 7.53], [-0.0, 1.98, 8.66], [-7.93, 3.97, 9.99], [-5.95, 5.95, 9.99], [-5.95, 3.97, 11.33], [0.0, 1.98, 12.42], [-5.95, 3.97, 14.3], [0.0, 1.98, 15.38], [0.0, 0.0, 16.74], [-5.95, 5.95, 16.74], [-5.95, 3.97, 18.09], [0.0, 1.98, 19.17], [-5.95, 3.97, 21.05], [0.0, 1.98, 22.14], [0.0, 0.0, 23.49], [-5.95, 5.95, 23.49], [-5.95, 3.97, 24.84], [0.0, 1.98, 25.93], [-5.95, 3.97, 27.8], [-0.02, 1.98, 28.89], [-0.01, 0.02, 30.24], [-5.96, 5.94, 30.22], [-5.95, 3.97, 31.56], [0.09, 1.94, 32.78], [1.98, 3.97, 7.53], [-0.0, 5.95, 8.66], [0.0, 3.97, 9.99], [1.99, 5.95, 9.99], [1.98, 3.97, 11.33], [0.0, 5.95, 12.42], [1.98, 3.97, 14.3], [0.0, 5.95, 15.38], [0.0, 3.97, 16.74], [1.98, 5.95, 16.74], [1.98, 3.97, 18.09], [0.0, 5.95, 19.17], [1.98, 3.97, 21.05], [0.0, 5.95, 22.14], [0.0, 3.97, 23.49], [1.98, 5.95, 23.49], [1.98, 3.97, 24.84], [0.0, 5.95, 25.93], [1.98, 3.97, 27.8], [-0.0, 5.95, 28.88], [-0.01, 3.94, 30.25], [1.96, 5.96, 30.2], [-5.93, 7.95, 31.52], [-0.0, 5.95, 32.69], [1.98, 7.94, 7.53], [-0.0, 9.92, 8.66], [0.0, 7.93, 9.99], [-1.98, 1.98, 9.99], [1.98, 7.94, 11.33], [-3.97, 1.98, 12.42], [1.98, 7.93, 14.3], [-3.97, 1.98, 15.38], [0.0, 7.93, 16.74], [-1.98, 1.98, 16.74], [1.98, 7.93, 18.09], [-3.97, 1.98, 19.17], [1.98, 7.93, 21.05], [-3.97, 1.98, 22.14], [0.0, 7.93, 23.49], [-1.98, 1.98, 23.49], [1.98, 7.93, 24.84], [-3.97, 1.98, 25.93], [1.98, 7.93, 27.8], [-3.95, 1.98, 28.9], [0.01, 7.95, 30.25], [-1.98, 1.98, 30.32], [1.97, 7.9, 31.63], [-0.08, 9.95, 32.8], [2.99, 6.86, 56.53], [0.14, 1.16, 56.45], [1.87, 4.62, 56.46], [-3.96, 7.84, 54.91], [0.01, 5.86, 54.91], [-0.98, 3.88, 53.43], [-4.94, 5.86, 53.43], [2.99, 6.85, 51.97], [1.01, 2.89, 51.97], [0.02, 0.9, 50.51], [2.0, 4.87, 50.51], [-1.97, 1.89, 49.04], [0.02, 5.86, 49.04], [-0.98, 3.88, 47.58], [-4.94, 5.86, 47.58], [2.99, 6.85, 46.11], [1.01, 2.89, 46.11], [0.02, 0.9, 44.64], [2.0, 4.87, 44.64], [-1.97, 1.89, 43.18], [-5.94, 3.88, 43.18], [-0.98, 3.88, 41.71], [-4.94, 5.86, 41.71], [2.99, 6.85, 40.25], [1.01, 2.89, 40.25], [-0.02, 0.92, 38.8], [1.98, 4.87, 38.76], [-3.95, 7.83, 37.31], [0.02, 5.87, 37.2], [-1.32, 4.03, 35.67], [-4.79, 5.71, 35.81], [0.84, 2.72, 35.4], [-2.96, 4.87, 56.53], [-1.85, 7.11, 56.45], [-4.08, 2.64, 56.46], [-1.98, 1.89, 54.91], [-5.94, 3.87, 54.91], [-2.97, 9.83, 53.43], [1.01, 7.84, 53.43], [-2.96, 4.87, 51.97], [-0.98, 8.84, 51.97], [-1.97, 6.85, 50.51], [-3.95, 2.89, 50.51], [-3.95, 7.84, 49.04], [-5.94, 3.88, 49.04], [-2.96, 9.83, 47.58], [1.01, 7.84, 47.58], [-2.96, 4.87, 46.11], [-0.98, 8.84, 46.11], [-1.97, 6.85, 44.64], [-3.95, 2.89, 44.64], [-3.95, 7.84, 43.18], [0.02, 5.86, 43.18], [-2.96, 9.83, 41.71], [1.01, 7.84, 41.71], [-2.96, 4.87, 40.25], [-0.98, 8.84, 40.25], [-1.94, 6.85, 38.76], [-3.93, 2.87, 38.81], [-1.97, 1.91, 37.27], [-5.94, 3.87, 37.4], [-3.13, 9.94, 35.81], [1.36, 7.73, 35.66], [-0.81, 9.01, 35.39]], "largest_force_eV_per_A": 0.036}, "notes_on_the_results": {"warnings": ["InAs's bare levels, and so the dipole, are those of its partly filled plane, and may be far from a real surface's. So may the line-up, where the crystals hardly bond.", "r²SCAN all but closes InAs's gap, so its edges are less sure.", "In r²SCAN's narrower gaps the two crystals' bands overlap, so charge that passes between them may make the offsets too small.", "Alone, the slab of InAs has rearranged, moving an atom of In by 1.2 Å, much as in the joined cell. Its bare levels are that slab's, and the work is measured against it."]}, "run_times": ["structure search with the learned potential PET-MAD and D3 (184 atoms): 300 s on 16 vCPUs (AMD EPYC).", "r²SCAN+rVV10 potentials and edges of a bulk crystal in our DFT code, 2 runs (2 to 6 atoms): 4 to 9 s each on 16 vCPUs (AMD EPYC, Intel Xeon).", "HSE06 band edges of a bulk crystal in our DFT code, 2 runs (2 to 6 atoms): 6 s each on 16 vCPUs (AMD EPYC).", "r²SCAN+rVV10 relaxation of a slab in our DFT code, 6 runs (64 to 184 atoms): 55 to 2,024 s each on 16 vCPUs (AMD EPYC).", "r²SCAN+rVV10 single point of a slab in our DFT code, 2 runs (184 atoms): 413 to 426 s each on 60 vCPUs (Intel Xeon).", "r²SCAN+rVV10 single point of a slab in our DFT code, 3 runs (64 to 120 atoms): 69 to 159 s each on 16 vCPUs (AMD EPYC)."]}